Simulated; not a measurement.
{"formula": "NbRh4Pt4", "space_group": "I4/mmm", "property": "orbital make-up of the electronic states", "method": {"name": "r²SCAN, with Löwdin's projections of the states", "program": "our DFT code", "known_error": "In our tests on 61 crystals, our DFT code and VASP agreed within 0.05 eV on a centre and 1 point on a share nine times in ten, but another choice of orbitals often changes a share by 10 to 60% of itself, and typically moves a centre by 0.1 eV, or by 0.3 for an early metal's d and 0.7 for a metal's p."}, "notes": ["Our DFT code projects the states on free atoms' orbitals, made orthogonal by Löwdin's method, and our own script averages over energy, so counts and shares are approximate.", "A shell's centre is the mean energy of the middle 80% of its filled states, over all its element's atoms, and its marks are the means around their 10% and 90% points. Its count includes its share of the bonds, so a formally empty shell has one too.", "Energies are from the Fermi level, and states are counted down to −12 eV, or −17 for Nb 4d. A shell may have gaps between its marks, so its centre is a mean and needn't be a level. Weight in a distant band can pull a mark far out, and the centre too.", "Densities of states are of both spins, and are converged to about 5%, except beside narrow peaks and in dips. Those at the Fermi level are averaged over about 0.1 eV, so beside a steep edge they take in its tail.", "The rest of the states lies in shells that aren't named, such as most elements' outer s, or in no orbital, as between the atoms. Most metals' empty p shells aren't projected on, so their neighbours' counts and shares take in part of that weight.", "These states are calculated without spin–orbit coupling, which would split Pt 5d."], "structure": {"cell": {"a": 8.225, "c": 3.918}, "sites": [["Nb", "2a", 0, 0, 0], ["Rh", "8i", 0.3332, 0, 0], ["Pt", "8h", 0.3349, 0.3349, 0]], "relaxed_in": "r²SCAN", "starting_structure": "a guess, made by putting other elements into another crystal's structure, and relaxing or resizing it with learned potentials"}, "values": {"filled_shells": {"Nb 4d": {"electrons_per_atom": 4.0, "centre_eV": -3.57, "lower_mark_eV": -6.4, "upper_mark_eV": -1.0}, "Rh 4d": {"electrons_per_atom": 8.2, "centre_eV": -2.74, "lower_mark_eV": -5.5, "upper_mark_eV": -0.6}, "Pt 5d": {"electrons_per_atom": 8.8, "centre_eV": -3.91, "lower_mark_eV": -6.1, "upper_mark_eV": -1.2}}, "states_at_the_fermi_level_per_eV_per_atom": 0.81, "mean_states_per_eV_per_atom_in_ranges_from_the_fermi_level": {"−1.5 to 0 eV": 1.12, "−0.3 to 0 eV": 0.91, "0 to 0.3 eV": 0.98, "0 to 1.5 eV": 0.68}, "shares_at_the_fermi_level_percent": {"Rh 4d": 59, "Pt 5d": 32, "Nb 4d": 3, "the rest": 6}, "states_at_the_fermi_level_per_eV_per_atom_of_its_element": {"Nb 4d": 0.2, "Rh 4d": 1.07, "Pt 5d": 0.58}}, "ground_state": {"method": "r²SCAN", "program": "our DFT code", "energy_above_hull_meV_per_atom": 0, "magnetic_order": "none"}, "notes_on_the_results": {"notes": ["Within 1.5 eV of the Fermi level the density of states, per eV and atom and averaged over about 0.1 eV, is highest (1.57) at −0.85 eV. Within 1.5 eV of the Fermi level it is lowest (0.34) at +1.20 eV."]}, "run_times": {"this_property": ["Our DFT code, r²SCAN single point with density of states (9 atoms, 10×10×10 k-mesh, 19×19×19 k-mesh for the density of states): 44 s on 16 vCPUs (AMD EPYC)."]}}